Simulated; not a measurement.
{"series": "Adsorption of compounds of Ti on bare bixbyite In₂O₃(111)", "what_changes": "the ligands", "about": "These values are gathered from the members' own records, and the series may have further members that aren't given here. A pair of members is compared in the methods that have both. The methods disagree on it if two put it in opposite orders, each by more than any stated margin, and it's otherwise too close to tell if one is within that margin. Signs are counted likewise. A percentage is null where the mean size is within the margin. Agreement between methods doesn't show that they're right.", "quantities": [{"quantity": "adsorption energy, in eV", "methods_and_checks": ["Plane-wave PAW DFT, with one adsorbate in a periodic slab's cell. A learned potential proposed the poses, r²SCAN+rVV10 relaxed the best, and the other functionals took its lowest structure, which they relaxed again on metals and left as it was elsewhere, so another form may be lower in them. Each value is for the lowest structure found in which the adsorbate stays whole, counted from the clean slab and the free adsorbate, and is negative for binding. A member that reacted in every start, or in effect in its lowest structure, is missing. Reactions weren't searched for and no barrier was calculated, so a member with no remark on a lower product may be only metastable too. Members can also differ in their cell, as each one's coverage shows, and unlike surfaces in their slab's thickness and in how fully they're ended."], "members": [{"member": "TiCl4", "note": "0.6 per nm²; Ti bonded to the surface's O at 1.75 Å, with 1 Ti–Cl bond much stretched, with 1 In–O bond of the slab opened; the search also met a lower product of a reaction, at -3.20 eV in r²SCAN+rVV10; its class is unchecked against measurements; its own record has a doubt", "r²SCAN+rVV10": -2.5, "rev-vdW-DF2": -1.95, "RPBE-D3": -1.86, "HSE06-D3": -2.76, "ωB97M-V": -2.69}, {"member": "Ti(NMe2)4", "note": "0.6 per nm²; Ti bonded to the surface's O at 2.13 Å; its class is unchecked against measurements", "r²SCAN+rVV10": -2.82, "rev-vdW-DF2": -2.15, "RPBE-D3": -2.11, "HSE06-D3": -2.81, "ωB97M-V": -2.86}, {"member": "Ti(OiPr)4", "note": "0.6 per nm²; Ti bonded to the surface's O at 2.02 Å; its class is unchecked against measurements", "r²SCAN+rVV10": -3.18, "rev-vdW-DF2": -2.41, "RPBE-D3": -2.12, "HSE06-D3": -3.18, "ωB97M-V": -3.26}], "agreement": {"margin": 0.05, "all methods": {"on_each_member's_sign": {"agree": 3, "disagree": 0}, "on_each_pair's_order": {"agree": 1, "disagree": 0, "too_close_to_tell": 2}}, "rev-vdW-DF2 against r²SCAN+rVV10": {"on_each_member's_sign": {"agree": 3, "disagree": 0}, "on_each_pair's_order": {"agree": 3, "disagree": 0}, "mean_difference": 0.663, "mean_absolute_difference_as_percent_of_the_mean_size": 23.4, "mean_absolute_difference_in_changes_between_members_as_percent_of_their_mean_size": 32.4}, "RPBE-D3 against r²SCAN+rVV10": {"on_each_member's_sign": {"agree": 3, "disagree": 0}, "on_each_pair's_order": {"agree": 2, "disagree": 0, "too_close_to_tell": 1}, "mean_difference": 0.803, "mean_absolute_difference_as_percent_of_the_mean_size": 28.4, "mean_absolute_difference_in_changes_between_members_as_percent_of_their_mean_size": 61.8}, "HSE06-D3 against r²SCAN+rVV10": {"on_each_member's_sign": {"agree": 3, "disagree": 0}, "on_each_pair's_order": {"agree": 2, "disagree": 0, "too_close_to_tell": 1}, "mean_difference": -0.0833, "mean_absolute_difference_as_percent_of_the_mean_size": 3.2, "mean_absolute_difference_in_changes_between_members_as_percent_of_their_mean_size": 39.7}, "ωB97M-V against r²SCAN+rVV10": {"on_each_member's_sign": {"agree": 3, "disagree": 0}, "on_each_pair's_order": {"agree": 3, "disagree": 0}, "mean_difference": -0.103, "mean_absolute_difference_as_percent_of_the_mean_size": 3.6, "mean_absolute_difference_in_changes_between_members_as_percent_of_their_mean_size": 22.1}}}]}